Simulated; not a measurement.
{"material": "Cmce Bi₂TeO₆(010) on P4₂/nmc ZrO₂(100)", "family": "junctions of semiconductors and insulators", "design": {"substrate": "ZrO2 P4_2/nmc", "film": "Bi2TeO6", "fit": 1}, "method": "One abrupt interface between two stoichiometric slabs in vacuum, at 0 K, with the film strained to the substrate. Indices are on the axes of each space group's standard setting. Each crystal was relaxed beforehand in r²SCAN+rVV10 in VASP. The learned potential PET-MAD ranked its faces and endings, and with D3 chose the arrangement, and but for magnetic metals and some other magnets set the film's thinning and inner displacements and each slab's far face, which DFT holds as they are. r²SCAN+rVV10 in our DFT code (PAW, 480 eV, dipole correction) relaxed up to 6 Å on each side of the interface, and the same atoms of each slab alone, for up to three pairs of endings. The values are those of the pair with the highest work of separation less the cost of its two cuts, which is the potential's less what the bare slabs gain in DFT. Band edges are those of the unstrained bulk crystals in HSE06, plus any spin–orbit shift from r²SCAN in VASP, lined up by the atoms' potentials in each slab's middle, and followed to the interface along any field there.", "check_against_measurements": {"summary": "The valence offsets were compared with published measurements on 103 pairs, whatever face was measured, and the conduction offsets on 40, many of them derived from measured gaps. They were 0.91 and 0.93 eV off (root mean square). Half of the valence offsets were within 0.38 eV, but 19 missed by over 1 eV, and the worst by 3.9 eV. Sorted afterwards, those with a face that is said to be made neutral by a partly filled plane, or with a warning of a field, did no better than predicting no change, and those with a gap of over 6 eV were about 1.2 eV off. The work and the dipole are unchecked. About a fifth of the library was added after this comparison: most of its magnets, ordered alloys and semimetals, every crystal of over 24 atoms, and those with Pr, Nd or a noble gas.", "properties": {"valence offset": {"bar": "missed, with a mean error in a change of 0.92 eV, against a bar of 0.35 and 1.76 for predicting no change", "least_change_taken_as_resolved": "0.95 eV"}, "conduction offset": {"bar": "missed, with a mean error in a change of 0.70 eV, against a bar of 0.35 and 1.42 for predicting no change", "least_change_taken_as_resolved": "0.95 eV"}}}, "known_limit": "Our DFT code often warns that a k-mesh, which is shifted off Γ, lacks the crystal's symmetry. For 107 bulk crystals with that warning, the HSE06 gaps were within 0.1 eV of VASP's. Its effect on the slabs is untested.", "warnings": ["Nothing tests how far the two crystals would react in time, or whether this interface could be grown. Other faces, endings or oxygen contents can give very different values."], "caution": "Some of these results are doubtful; see the notes after them.", "substrate": {"formula": "ZrO2", "space_group": "P4_2/nmc", "lattice_lengths_A": [3.596, 3.596, 5.201], "face": "(100)", "cells_in_the_ending": 1, "outer_planes_before_relaxing": "ZrO₂, ZrO₂ at 1.8 Å", "on_the_relaxed_bare_face": "each element's outermost atom lies at a depth of 0.0 Å for O and 0.3 Å for Zr", "hse06_gap_eV": 5.69, "r2scan_rvv10_gap_without_spin_orbit_coupling_eV": 4.58, "spin_orbit_coupling_included": true, "bare_ionisation_energy_eV": 7.11, "bare_electron_affinity_eV": 1.42}, "film": {"formula": "Bi2TeO6", "space_group": "Cmce", "lattice_lengths_A": [5.362, 16.491, 5.373], "face": "(010)", "cells_in_the_ending": 1, "outer_planes_before_relaxing": "O₂, Bi₂ at 1.3 Å, O₂ at 2.3 Å (the cut goes through a plane of O₄, and leaves it partly filled, with O₂)", "on_the_relaxed_bare_face": "each element's outermost atom lies at a depth of 0.0 Å for O, 1.0 Å for Bi and 4.1 Å for Te", "note": "The lattice lengths are the unstrained crystal's, and the bare levels the strained film's.", "hse06_gap_eV": 2.97, "r2scan_rvv10_gap_without_spin_orbit_coupling_eV": 2.15, "spin_orbit_coupling_included": true, "bare_ionisation_energy_eV": 8.12, "bare_electron_affinity_eV": 5.16}, "fit": "2 cells of Bi₂TeO₆(010) on 3 of ZrO₂(100), with [100] along [001], in 56.1 Å² and 207 atoms; the film is strained by +0.4% and −3.0% in the plane and +1.3% along its normal", "values": {"valence_offset_eV": 0.83, "conduction_offset_eV": -1.9, "work_of_separation_J_per_m2": 2.05, "shortest_distance_across_A": 2.03, "interface_dipole_eV": 1.84, "alignment": "straddling (type I), with the lower conduction edge in Bi₂TeO₆ and the higher valence edge in Bi₂TeO₆"}, "standard_errors": {}, "definitions": {"valence_offset_eV": "The film's valence edge less the substrate's.", "conduction_offset_eV": "The film's conduction edge less the substrate's.", "work_of_separation_J_per_m2": "The energy to part the interface into two relaxed slabs, with the film still strained.", "shortest_distance_across_A": "The shortest distance between an atom of the substrate and one of the film.", "interface_dipole_eV": "How far joining raises the film's levels against the substrate's, from where a common vacuum level puts them."}, "search": ["the learned potential PET-MAD, with D3's dispersion, relaxed 32 placings, and has a work of separation of 2.01 J/m² for this one", "ZrO₂ ends, before relaxing and in one cell of its face, in ZrO₂, ZrO₂ at 1.8 Å", "Bi₂TeO₆ ends, before relaxing and in one cell of its face, in O₂, Bi₂ at 1.3 Å, O₂ at 2.3 Å (the cut goes through a plane of O₄, and leaves it partly filled, with O₂)"], "other_endings": [], "bonding": "shortest distance across 2.03 Å (O–Zr, the film's atom first); contacts within 1.17 times their covalent radii and 0.7 Å of both atoms' shortest: O–Zr 7.1 per nm² at 2.03–2.19 Å, Bi–O 5.3 per nm² at 2.17–2.27 Å", "structure": {"cell_A": [[0.0, 5.201, 0.0], [-10.788, 0.0, 0.0], [0.0, 0.0, 60.48]], "symbols": "Zr O O Zr O O Zr O O Zr O O Zr O O Zr O O Zr O O Zr O O Zr O O Zr O O Zr O O Zr O O Zr O O Zr O O Zr O O Zr O O Zr O O Zr O O Zr O O Zr O O Zr O O Zr O O Zr O O Zr O O Zr O O Zr O O Zr O O Zr O O Zr O O Zr O O Zr O O Zr O O Zr O O O O Bi Bi O O O O Te Te O O O O Bi Bi O O O O Bi Bi O O O O Te Te O O O O Bi Bi O O O O Bi Bi O O O O Te Te O O O O Bi Bi O O O O Bi Bi O O O O Te Te O O O O Bi Bi O O O O Bi Bi O O O O Te Te O O O O Bi Bi O O O O Bi Bi O O O O Te Te O O O O Bi Bi O O", "substrate_atoms": 99, "positions_from_the_learned_potential_A": [[-7.19, 2.11, 8.12], [-5.39, 0.98, 7.78], [-5.39, 3.43, 7.83], [-5.39, 4.76, 9.38], [-7.19, 0.75, 9.64], [-7.19, 3.39, 9.67], [-7.19, 2.55, 11.6], [-5.39, 1.6, 11.6], [-5.4, 4.19, 11.45], [-5.39, 0.0, 13.29], [-7.19, 1.04, 13.29], [-7.19, 3.64, 13.29], [-7.19, 2.6, 15.09], [-5.39, 1.56, 15.09], [-5.39, 4.16, 15.09], [-5.39, 0.0, 16.88], [-7.19, 1.04, 16.88], [-7.19, 3.64, 16.88], [-7.19, 2.6, 18.68], [-5.39, 1.56, 18.68], [-5.39, 4.16, 18.68], [-5.39, 0.0, 20.48], [-7.19, 1.04, 20.48], [-7.19, 3.64, 20.48], [-7.23, 2.61, 22.25], [-5.51, 1.56, 22.4], [-5.27, 4.19, 22.24], [-5.4, 0.09, 24.12], [-7.51, 1.16, 24.37], [-7.1, 3.83, 23.9], [-7.07, 2.67, 25.77], [-5.28, 1.75, 25.41], [-5.74, 4.31, 26.09], [-3.6, 2.11, 8.12], [-1.8, 0.98, 7.78], [-1.8, 3.43, 7.83], [-1.8, 4.76, 9.38], [-3.59, 0.75, 9.64], [-3.6, 3.39, 9.67], [-3.59, 2.55, 11.6], [-1.8, 1.6, 11.6], [-1.8, 4.19, 11.45], [-1.8, 0.0, 13.29], [-3.6, 1.04, 13.29], [-3.6, 3.64, 13.29], [-3.6, 2.6, 15.09], [-1.8, 1.56, 15.09], [-1.8, 4.16, 15.09], [-1.8, 0.0, 16.88], [-3.6, 1.04, 16.88], [-3.6, 3.64, 16.88], [-3.6, 2.6, 18.68], [-1.8, 1.56, 18.68], [-1.8, 4.16, 18.68], [-1.8, 0.0, 20.48], [-3.6, 1.04, 20.48], [-3.6, 3.64, 20.48], [-3.62, 2.69, 22.38], [-1.71, 1.62, 22.29], [-1.92, 4.22, 22.3], [-1.77, 0.11, 24.07], [-3.54, 1.06, 23.81], [-3.71, 3.79, 24.22], [-3.61, 2.78, 26.04], [-1.93, 1.62, 25.91], [-1.68, 4.24, 25.87], [-0.0, 2.11, 8.12], [-8.99, 0.98, 7.78], [-8.99, 3.43, 7.83], [-8.99, 4.76, 9.38], [-10.79, 0.75, 9.64], [-0.0, 3.39, 9.67], [-10.78, 2.55, 11.6], [-8.99, 1.6, 11.6], [-8.99, 4.19, 11.45], [-8.99, 0.0, 13.29], [0.0, 1.04, 13.29], [0.0, 3.64, 13.29], [0.0, 2.6, 15.09], [-8.99, 1.56, 15.09], [-8.99, 4.16, 15.09], [-8.99, 0.0, 16.88], [0.0, 1.04, 16.88], [0.0, 3.64, 16.88], [0.0, 2.6, 18.68], [-8.99, 1.56, 18.68], [-8.99, 4.16, 18.68], [-8.99, 0.0, 20.48], [0.0, 1.04, 20.48], [0.0, 3.64, 20.48], [-10.75, 2.59, 22.25], [-8.99, 1.51, 22.23], [-9.01, 4.12, 22.27], [-9.02, 4.98, 24.11], [-10.66, 1.11, 24.31], [-0.09, 3.7, 23.99], [-0.13, 2.73, 25.9], [-7.23, 1.69, 27.49], [-8.96, 3.64, 25.73], [-7.86, 3.94, 52.7], [-7.05, 1.34, 52.7], [-8.5, 2.31, 51.64], [-6.39, 4.91, 51.66], [-6.66, 2.65, 50.37], [-8.23, 0.02, 50.37], [-4.45, 3.54, 49.01], [-5.05, 0.93, 49.06], [-6.11, 2.52, 48.56], [-8.78, 5.13, 48.55], [-7.75, 1.53, 48.12], [-7.15, 4.12, 48.08], [-5.72, 2.4, 46.72], [-3.77, 5.12, 46.7], [-3.46, 2.51, 45.66], [-6.03, 5.11, 45.66], [-4.75, 1.21, 44.38], [-4.76, 3.78, 44.38], [-7.45, 1.19, 44.35], [-7.44, 3.79, 44.34], [-8.74, 5.08, 43.07], [-6.17, 2.48, 43.05], [-6.47, 5.18, 42.03], [-8.43, 2.47, 42.02], [-4.47, 0.9, 40.54], [-5.01, 3.54, 40.6], [-6.11, 5.09, 40.2], [-8.8, 2.48, 40.18], [-7.73, 4.06, 39.85], [-7.18, 1.45, 39.76], [-5.72, 5.0, 38.37], [-3.77, 2.52, 38.35], [-3.46, 5.11, 37.31], [-6.03, 2.51, 37.31], [-4.75, 3.81, 36.03], [-4.76, 1.18, 36.03], [-7.45, 3.79, 35.99], [-7.44, 1.19, 35.99], [-8.74, 2.48, 34.72], [-6.17, 5.08, 34.7], [-6.47, 2.58, 33.68], [-8.43, 5.08, 33.67], [-4.44, 3.44, 32.15], [-5.1, 0.88, 32.26], [-6.14, 2.49, 31.81], [-8.8, 5.1, 31.77], [-7.77, 1.54, 31.42], [-7.13, 4.11, 31.34], [-5.63, 2.36, 29.96], [-3.84, 5.03, 30.01], [-3.52, 2.68, 29.45], [-5.73, 0.18, 28.09], [-4.17, 1.49, 27.7], [-3.51, 3.97, 27.69], [-2.47, 3.94, 52.7], [-1.66, 1.34, 52.7], [-3.11, 2.31, 51.64], [-1.0, 4.91, 51.66], [-1.26, 2.65, 50.37], [-2.83, 0.02, 50.37], [-9.84, 3.54, 49.01], [-10.44, 0.93, 49.06], [-0.72, 2.52, 48.56], [-3.39, 5.13, 48.55], [-2.36, 1.53, 48.12], [-1.76, 4.12, 48.08], [-0.33, 2.4, 46.72], [-9.17, 5.12, 46.7], [-8.85, 2.51, 45.66], [-0.64, 5.11, 45.66], [-10.14, 1.21, 44.38], [-10.15, 3.78, 44.38], [-2.06, 1.19, 44.35], [-2.05, 3.79, 44.34], [-3.34, 5.08, 43.07], [-0.77, 2.48, 43.05], [-1.08, 5.18, 42.03], [-3.04, 2.47, 42.02], [-9.87, 0.9, 40.54], [-10.4, 3.54, 40.6], [-0.71, 5.09, 40.2], [-3.41, 2.48, 40.18], [-2.33, 4.06, 39.85], [-1.79, 1.45, 39.76], [-0.33, 5.0, 38.37], [-9.17, 2.52, 38.35], [-8.85, 5.11, 37.31], [-0.64, 2.51, 37.31], [-10.14, 3.81, 36.03], [-10.15, 1.18, 36.03], [-2.06, 3.79, 35.99], [-2.05, 1.19, 35.99], [-3.34, 2.48, 34.72], [-0.77, 5.08, 34.7], [-1.08, 2.58, 33.68], [-3.04, 5.08, 33.67], [-9.82, 3.44, 31.98], [-10.43, 0.9, 32.32], [-0.73, 2.46, 31.83], [-3.45, 5.08, 31.85], [-2.46, 1.51, 31.62], [-1.79, 4.05, 31.35], [-0.53, 2.11, 29.99], [-9.25, 0.01, 29.92], [-9.36, 2.14, 28.92], [-1.36, 0.05, 27.8], [-10.26, 1.15, 27.21], [-0.14, 3.54, 27.79]], "relaxed_positions_A": [[-7.19, 2.11, 8.12], [-5.39, 0.98, 7.78], [-5.39, 3.43, 7.83], [-5.39, 4.76, 9.38], [-7.19, 0.75, 9.64], [-7.19, 3.39, 9.67], [-7.19, 2.55, 11.6], [-5.39, 1.6, 11.6], [-5.4, 4.19, 11.45], [-5.39, 0.0, 13.29], [-7.19, 1.04, 13.29], [-7.19, 3.64, 13.29], [-7.19, 2.6, 15.09], [-5.39, 1.56, 15.09], [-5.39, 4.16, 15.09], [-5.39, 0.0, 16.88], [-7.19, 1.04, 16.88], [-7.19, 3.64, 16.88], [-7.19, 2.6, 18.68], [-5.39, 1.56, 18.68], [-5.39, 4.16, 18.68], [-5.39, 0.0, 20.48], [-7.19, 1.04, 20.48], [-7.19, 3.64, 20.48], [-7.23, 2.61, 22.24], [-5.5, 1.56, 22.4], [-5.27, 4.19, 22.25], [-5.38, 0.09, 24.12], [-7.49, 1.16, 24.37], [-7.08, 3.82, 23.92], [-7.06, 2.68, 25.76], [-5.28, 1.76, 25.41], [-5.72, 4.32, 26.13], [-3.6, 2.11, 8.12], [-1.8, 0.98, 7.78], [-1.8, 3.43, 7.83], [-1.8, 4.76, 9.38], [-3.59, 0.75, 9.64], [-3.6, 3.39, 9.67], [-3.59, 2.55, 11.6], [-1.8, 1.6, 11.6], [-1.8, 4.19, 11.45], [-1.8, 0.0, 13.29], [-3.6, 1.04, 13.29], [-3.6, 3.64, 13.29], [-3.6, 2.6, 15.09], [-1.8, 1.56, 15.09], [-1.8, 4.16, 15.09], [-1.8, 0.0, 16.88], [-3.6, 1.04, 16.88], [-3.6, 3.64, 16.88], [-3.6, 2.6, 18.68], [-1.8, 1.56, 18.68], [-1.8, 4.16, 18.68], [-1.8, 0.0, 20.48], [-3.6, 1.04, 20.48], [-3.6, 3.64, 20.48], [-3.62, 2.68, 22.37], [-1.71, 1.6, 22.3], [-1.91, 4.19, 22.3], [-1.76, 0.1, 24.06], [-3.53, 1.06, 23.83], [-3.7, 3.78, 24.23], [-3.6, 2.76, 26.05], [-1.92, 1.61, 25.92], [-1.65, 4.23, 25.87], [-0.0, 2.11, 8.12], [-8.99, 0.98, 7.78], [-8.99, 3.43, 7.83], [-8.99, 4.76, 9.38], [-10.79, 0.75, 9.64], [-0.0, 3.39, 9.67], [-10.78, 2.55, 11.6], [-8.99, 1.6, 11.6], [-8.99, 4.19, 11.45], [-8.99, 0.0, 13.29], [0.0, 1.04, 13.29], [0.0, 3.64, 13.29], [0.0, 2.6, 15.09], [-8.99, 1.56, 15.09], [-8.99, 4.16, 15.09], [-8.99, 0.0, 16.88], [0.0, 1.04, 16.88], [0.0, 3.64, 16.88], [0.0, 2.6, 18.68], [-8.99, 1.56, 18.68], [-8.99, 4.16, 18.68], [-8.99, 0.0, 20.48], [0.0, 1.04, 20.48], [0.0, 3.64, 20.48], [-10.75, 2.59, 22.25], [-8.98, 1.5, 22.23], [-9.0, 4.1, 22.27], [-9.01, 4.98, 24.1], [-10.64, 1.1, 24.3], [-0.06, 3.72, 23.98], [-0.11, 2.72, 25.89], [-7.26, 1.69, 27.5], [-8.95, 3.64, 25.72], [-7.9, 3.92, 52.69], [-7.08, 1.32, 52.69], [-8.54, 2.29, 51.63], [-6.43, 4.89, 51.65], [-6.69, 2.63, 50.36], [-8.26, -0.0, 50.35], [-4.48, 3.51, 49.0], [-5.08, 0.91, 49.05], [-6.14, 2.5, 48.55], [-8.82, 5.11, 48.54], [-7.78, 1.51, 48.11], [-7.18, 4.09, 48.07], [-5.75, 2.38, 46.71], [-3.81, 5.1, 46.69], [-3.49, 2.49, 45.65], [-6.06, 5.09, 45.65], [-4.78, 1.19, 44.37], [-4.79, 3.76, 44.37], [-7.48, 1.17, 44.33], [-7.47, 3.77, 44.33], [-8.77, 5.06, 43.06], [-6.2, 2.46, 43.04], [-6.51, 5.16, 42.02], [-8.47, 2.45, 42.01], [-4.51, 0.88, 40.53], [-5.04, 3.52, 40.59], [-6.14, 5.07, 40.19], [-8.83, 2.46, 40.17], [-7.76, 4.03, 39.83], [-7.21, 1.43, 39.75], [-5.75, 4.98, 38.36], [-3.81, 2.5, 38.34], [-3.49, 5.09, 37.3], [-6.06, 2.48, 37.3], [-4.78, 3.79, 36.02], [-4.79, 1.16, 36.02], [-7.48, 3.77, 35.98], [-7.47, 1.17, 35.97], [-8.77, 2.46, 34.71], [-6.2, 5.06, 34.69], [-6.51, 2.56, 33.67], [-8.47, 5.05, 33.65], [-4.49, 3.43, 32.14], [-5.11, 0.88, 32.25], [-6.18, 2.47, 31.81], [-8.84, 5.07, 31.77], [-7.81, 1.51, 31.46], [-7.18, 4.08, 31.37], [-5.68, 2.34, 29.97], [-3.86, 5.01, 30.03], [-3.54, 2.66, 29.49], [-5.79, 0.22, 28.11], [-4.19, 1.48, 27.72], [-3.41, 3.91, 27.71], [-2.5, 3.92, 52.69], [-1.69, 1.32, 52.69], [-3.14, 2.29, 51.63], [-1.03, 4.89, 51.65], [-1.29, 2.63, 50.36], [-2.86, -0.0, 50.35], [-9.88, 3.51, 49.0], [-10.47, 0.91, 49.05], [-0.75, 2.5, 48.55], [-3.42, 5.11, 48.54], [-2.39, 1.51, 48.11], [-1.79, 4.09, 48.07], [-0.36, 2.38, 46.71], [-9.2, 5.1, 46.69], [-8.89, 2.49, 45.65], [-0.67, 5.09, 45.65], [-10.17, 1.19, 44.37], [-10.18, 3.76, 44.37], [-2.09, 1.17, 44.33], [-2.08, 3.77, 44.33], [-3.38, 5.06, 43.06], [-0.81, 2.46, 43.04], [-1.11, 5.16, 42.02], [-3.07, 2.45, 42.01], [-9.9, 0.88, 40.53], [-10.43, 3.52, 40.59], [-0.75, 5.07, 40.19], [-3.44, 2.46, 40.17], [-2.36, 4.03, 39.83], [-1.82, 1.43, 39.75], [-0.36, 4.98, 38.36], [-9.2, 2.5, 38.34], [-8.89, 5.09, 37.3], [-0.67, 2.48, 37.3], [-10.17, 3.79, 36.02], [-10.18, 1.16, 36.02], [-2.09, 3.77, 35.98], [-2.08, 1.17, 35.97], [-3.38, 2.46, 34.71], [-0.81, 5.06, 34.69], [-1.11, 2.56, 33.67], [-3.07, 5.05, 33.65], [-9.88, 3.44, 32.0], [-10.46, 0.89, 32.31], [-0.76, 2.44, 31.83], [-3.47, 5.06, 31.85], [-2.47, 1.48, 31.63], [-1.83, 4.02, 31.38], [-0.56, 2.12, 30.0], [-9.27, -0.01, 29.94], [-9.4, 2.14, 28.93], [-1.37, 0.02, 27.8], [-10.23, 1.15, 27.21], [-0.11, 3.53, 27.78]], "largest_force_eV_per_A": 0.04}, "notes_on_the_results": {"warnings": ["Bi₂TeO₆'s bare levels, and so the dipole, are those of its partly filled plane, and may be far from a real surface's. So may the line-up, where the crystals hardly bond.", "The joined cell has rearranged, moving an atom of O in ZrO₂ by 2.4 Å and an atom of O in Bi₂TeO₆ by 1.4 Å, and another search could end elsewhere.", "The crystals have begun to react or mix, and the values include that. These atoms have lost at least half of their shortest bonds to their own crystal, and are bonded to the other: 1 O of ZrO₂ (from Zr to Bi).", "In the joined cell, through much of the slab of Bi₂TeO₆, some distances between neighbours have changed by about 0.7 Å beyond any strain, so it may no longer have the structure that is named."]}, "run_times": ["structure search with the learned potential PET-MAD and D3 (207 atoms): 1,238 s on 16 vCPUs (AMD EPYC).", "r²SCAN+rVV10 potentials and edges of a bulk crystal in our DFT code, 2 runs (6 to 18 atoms): 4 to 8 s each on 16 vCPUs (AMD EPYC).", "HSE06 band edges of a bulk crystal in our DFT code, 2 runs (6 to 18 atoms): 6 to 26 s each on 16 vCPUs (AMD EPYC, Intel Xeon).", "r²SCAN+rVV10 relaxation of a slab in our DFT code, 3 runs (99 to 207 atoms): 133 to 1,125 s each on 16 vCPUs (Intel Xeon).", "r²SCAN+rVV10 single point of a slab in our DFT code, 3 runs (99 to 207 atoms): 55 to 720 s each on 16 vCPUs (Intel Xeon)."]}